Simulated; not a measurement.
{"formula": "BaPt4Si12", "space_group": "Im-3", "property": "plasma frequency and Fermi velocity", "method": {"name": "r²SCAN", "program": "The DFT code and BoltzTraP2 26.3.1", "known_error": "In our tests on 28 metals, its plasma frequencies missed the measured ones by 13% in the median and were mostly too high, most of all in the magnets Fe and FeSn, at 1.7 and 2.6 times the measured."}, "notes": ["BoltzTraP2 interpolated the bands from 741 irreducible k-points. The sums over the Fermi surface are at 300 K, without spin–orbit coupling. The plasma frequency is Drude's, unscreened. All electrons are taken to have one mean free path λ, which isn't calculated. Correlations that make electrons heavier are left out."], "structure": {"cell": {"a": 8.432}, "sites": [["Ba", "2a", 0, 0, 0], ["Pt", "8c", 0.25, 0.25, 0.25], ["Si", "24g", 0, 0.149, 0.3597]], "relaxed_in": "r²SCAN", "starting_structure": "a guess, made by putting other elements into another crystal's structure, and relaxing or resizing it with learned potentials"}, "values": {"plasma_frequency_eV": 3.9, "rms_fermi_velocity_1e5_m_per_s": 4.25, "resistivity_times_mean_free_path_1e-16_ohm_m2": 15.1}, "ground_state": {"method": "r²SCAN", "program": "dft", "energy_above_hull_meV_per_atom": 81, "magnetic_order": "none"}, "notes_on_the_results": {"notes": ["On their own k-mesh, these sums have 0.57 states per eV and atom at the Fermi level."]}, "run_times": {"this_property": ["r²SCAN single point with band energies, 9 runs (17 atoms, 6×6×6 k-mesh): from 7 s (bands at 23 k-points) to 35 s (bands at 741 k-points) on 16 vCPUs (AMD EPYC), summing to 2.6 min.", "BoltzTraP2, band interpolation and Boltzmann transport, 5 runs (17 atoms, 7 bands): from 4 s (23 irreducible k-points) to 11 s (741 irreducible k-points) on 4 vCPUs (AMD EPYC), summing to 32 s.", "Together these used 45 vCPU-minutes."]}}